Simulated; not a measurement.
{"title": "Electromigration barriers: the Co adatom on CoSi2(110)", "crystal": {"formula": "CoSi2", "structure": "fluorite", "space group": "Fm-3m (225)"}, "face": "An ideal cut, bare and relaxed, with no search for a reconstruction or segregation. It has Co and Si outermost.", "method": "Plane-wave PAW DFT, in a periodic supercell at 0 K, from structures that a learned potential proposed.", "no_result": "The clean face's cell of 90 atoms has an unstable vibration in r²SCAN, of 2.5i THz, so at 0 K it would distort, and its defects' energies aren't given. That is with 0.25 eV of smearing and k-points up to 0.26 Å⁻¹ apart. A slight instability can be an error of those or of the functional, and warmth can steady a real one.", "run_times": ["r²SCAN relaxation of the crystal, and its stresses in each functional, in the DFT code (3 atoms): 21 s on 16 vCPUs (AMD EPYC).", "r²SCAN relaxation of the clean face in the DFT code (15 atoms): 10 s on 16 vCPUs (AMD EPYC).", "r²SCAN relaxation (90 atoms): 44 s on 16 vCPUs (AMD EPYC).", "r²SCAN single point, with a search for lower electronic states, in the DFT code (90 atoms): 22 s on one H200.", "PBEsol single point, with a search for lower electronic states, in the DFT code (90 atoms): 17 s on one H200.", "RPBE single point, with a search for lower electronic states, in the DFT code (90 atoms): 14 s on one H200.", "r²SCAN vibrations in the DFT code (90 atoms): 34 s on one H200.", "search for forms and paths on a learned potential (91 atoms): 1,407 s on 16 vCPUs (AMD EPYC).", "r²SCAN single points on proposed structures in the DFT code, 2 runs (91 atoms): 27 to 34 s each on one H200."]}